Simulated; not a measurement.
{"property": "how strain changes a point defect's energies", "host": "α-Al2O3", "formula": "Al2O3", "defect": "N on a site of O paired with Si on a site of Al", "symbol": "N_O–Si_Al", "method": "Plane-wave PAW DFT, in a supercell of 190 sites with one k-point away from Γ, Gaussian smearing of 0.01 eV and no symmetry, at 0 K and without vibrations, dispersion or spin–orbit coupling. Each charge starts from its own lowest site, structure and spin, which a search of many sites, rebonded shapes and random moves had found in r²SCAN and HSE06, without strain and with an older build. HSE06 relaxed the atoms to 0.005 eV/Å without strain, and to 0.01 at each strain of the series. DD-r²SCAN and r²SCAN each moved the atoms again, without strain. Each method has its own lattice and elastic constants, and its cutoff's middle is 510 eV in HSE06, 570 eV in DD-r²SCAN and 570 eV in r²SCAN. DD-r²SCAN is a dielectric-dependent global hybrid on r²SCAN, whose 32.2% of exact exchange is the inverse of r²SCAN's optical permittivity. G₀W₀ gives only the slope of the host's gap, on r²SCAN's orbitals and lattice and among 4×4×4 k-points. Each relaxed cell was searched for lower electronic states, with an open shell's net spin held. A strained one starts from the unstrained structure and magnetic order, so another form may come lower under strain. Dipoles come from the stress less the perfect supercell's, averaged over the defect's own symmetry. Charged formation energies have Kumagai and Oba's correction, with r²SCAN's static permittivity and its slope in the strain. Their dipoles take the band edge's own slope, in place of the program's estimated offset.", "known_error": "Against measurements, and as a share of their mean size, HSE06 missed the volumes of 12 dopants in Si, Ge, GaAs and diamond by 20% on average, the pressure shifts of 16 levels in Si, Ge, GaAs and InP by 19%, and the traceless dipoles of 6 defects in Si and diamond by 26%, with every clear sign right. Most of those levels' shifts are largely the band's own. No other host was checked, and so no oxide or nitride.", "definitions": "Strain and stress are positive in tension. The conventional cell's a lies along x and its b in the plane of x and y, and tensors are listed as xx, yy, zz, yz, xz and xy. The elastic dipole is minus the formation energy's slope in the strain, with the atoms' chemical potentials fixed. The relaxation volume is that energy's slope in the pressure, where 1 Å³ is 6.24 meV/GPa. It's the crystal's change of volume at a fixed number of sites. An atom's listed neighbours are only its nearest, and may leave out bonds that are over about a tenth longer. A charged defect's values depend on where its electrons go, and have the Fermi level tied to the valence band's top unless they name the conduction band. Where a strain splits either edge, dipoles and slopes take its mean, while the series takes the highest valence state and the lowest conduction one. Under biaxial strain the crystal is a film on the named plane with a free face, and under uniaxial stress a bar along the named direction with free sides, both by linear elasticity. Slopes are for the printed orientation under each equivalent plane or direction. The series takes at each sign the one that lowers the energy most, as if the defect could turn. Each charge is oriented and turned by itself, so the difference of two charges' printed slopes needn't be a level's. The values hold only for the printed form and its copies under the host's symmetry. Any form on an unlike site or along an unlike bond wasn't strained, though it can lie close in energy and have slopes of the other sign.", "notes": ["By the search it can also take the charge +2, +3 and +4, at which it wasn't strained.", "All the methods share a supercell and k-point that needn't have the host's symmetry. Where an unpaired electron has nearly equal orbitals to choose from, that can pick one or turn the dipole."], "host_crystal": {"space_group": "R-3c", "a_b_c_Å": {"HSE06": [4.753, 4.753, 12.98], "DD-r²SCAN": [4.719, 4.719, 12.89], "r²SCAN": [4.759, 4.759, 12.996]}, "volume_per_atom_Å3": {"HSE06": 8.46, "DD-r²SCAN": 8.29, "r²SCAN": 8.5}, "bulk_modulus_GPa": {"HSE06": 258, "DD-r²SCAN": 277, "r²SCAN": 255}, "elastic_constants_in_HSE06_GPa": {"C11": 500, "C12": 166, "C13": 121, "C14": 21, "C24": -21, "C33": 503, "C44": 150, "C56": 21, "C66": 167}, "band_gap_eV": {"HSE06": 8.17, "DD-r²SCAN": 10.51, "r²SCAN": 7.15}, "gap_under_pressure_meV_per_GPa": {"HSE06": 51.3, "DD-r²SCAN": 50.2, "r²SCAN": 49.6, "G₀W₀": 56.8}, "dipole_to_add_per_unit_charge_for_the_conduction_band_in_HSE06_eV": [17.6, 17.6, 5.3, 0.0, 0.0, 0.0]}, "states": [{"charge": 1, "net_spin_μB": 1, "structure_in_HSE06": {"point_group_within_0.04_Å": "1", "in_words": "One N has 1 Si at 1.79 Å and 2 Al at 1.93 to 2.03 Å, and lies 0.15 Å from a site of O, which in the perfect crystal has 4 neighbours at a mean 1.91 Å. One Si has 5 O at 1.76 to 1.91 Å and 1 N at 1.79 Å, and lies on a site of Al, which in the perfect crystal has 6 neighbours at a mean 1.91 Å. The largest moments, in μB, are 0.70 on N.", "nearest_atoms_Å": ["N 0.79 0.03 -0.42", "Si -0.79 -0.03 0.42", "O -1.48 -1.42 -0.43", "O -1.60 1.28 -0.43", "O -2.17 -0.02 1.63", "O -0.05 -1.24 1.63", "O -0.06 1.22 1.66", "Al 1.63 -1.43 -1.37", "Al 1.62 1.40 0.82"]}, "Bader_charges_and_volumes_in_HSE06": "N -1.71 e and 12.6 Å³; Si +3.28 e and 2.7 Å³; the perfect host's Al +2.59 e and 3.1 Å³; the perfect host's O -1.72 e and 12.0 Å³", "elastic_dipole_eV": {"HSE06": [-3.3, -3.3, 4.5, 1.3, -2.1, 1.1], "DD-r²SCAN": [-3.4, -3.4, 4.6, 1.4, -2.4, 1.2], "r²SCAN": [-3.1, -3.2, 4.6, 1.3, -2.0, 1.0]}, "relaxation_volume_Å3": {"HSE06": -0.3, "DD-r²SCAN": -0.3, "r²SCAN": -0.2}, "relaxation_volume_with_the_Fermi_level_at_the_conduction_band_Å3": {"HSE06": 7.9, "DD-r²SCAN": 7.7, "r²SCAN": 7.7}, "slopes_of_the_formation_energy": {"meV_per_%_of_biaxial_strain": {"(0 0 1)": {"HSE06": 88, "DD-r²SCAN": 90, "r²SCAN": 85}}, "meV_per_%_of_strain_under_uniaxial_stress": {"[1 0 0]": {"HSE06": 33, "DD-r²SCAN": 35, "r²SCAN": 32}, "[0 1 0]": {"HSE06": 46, "DD-r²SCAN": 48, "r²SCAN": 44}, "[1 1 0]": {"HSE06": 14, "DD-r²SCAN": 13, "r²SCAN": 14}}}}, {"charge": 0, "net_spin_μB": 0, "structure_in_HSE06": {"point_group_within_0.1_Å": "1", "in_words": "One N has 1 Si at 1.72 Å and 3 Al at 1.86 to 1.96 Å, and lies on a site of O, which in the perfect crystal has 4 neighbours at a mean 1.91 Å. One Si has 1 N at 1.72 Å and 5 O at 1.79 to 1.96 Å, and lies on a site of Al, which in the perfect crystal has 6 neighbours at a mean 1.91 Å.", "nearest_atoms_Å": ["N 0.76 0.05 -0.40", "Si -0.76 -0.06 0.40", "O -1.54 -1.47 -0.38", "O -1.70 1.25 -0.38", "Al 1.53 -1.41 -1.23", "O -0.14 1.18 1.73", "Al 1.55 1.28 0.86", "O -0.12 -1.30 1.72", "O -2.23 -0.07 1.69", "Al 1.52 1.27 -1.72"]}, "Bader_charges_and_volumes_in_HSE06": "N -2.40 e and 13.4 Å³; Si +3.26 e and 2.8 Å³", "elastic_dipole_eV": {"HSE06": [-1.0, -1.9, -1.6, 0.5, -0.2, -1.0], "DD-r²SCAN": [-1.1, -1.9, -1.6, 0.5, -0.2, -1.0], "r²SCAN": [-0.9, -1.7, -1.4, 0.5, -0.2, -1.0]}, "relaxation_volume_Å3": {"HSE06": -0.9, "DD-r²SCAN": -0.9, "r²SCAN": -0.8}, "slopes_of_the_formation_energy": {"meV_per_%_of_biaxial_strain": {"(0 0 1)": {"HSE06": 22, "DD-r²SCAN": 22, "r²SCAN": 19}}, "meV_per_%_of_strain_under_uniaxial_stress": {"[1 0 0]": {"HSE06": 3, "DD-r²SCAN": 3, "r²SCAN": 2}, "[0 1 0]": {"HSE06": -1, "DD-r²SCAN": -1, "r²SCAN": -2}, "[1 1 0]": {"HSE06": 21, "DD-r²SCAN": 21, "r²SCAN": 19}}}}, {"charge": -2, "net_spin_μB": 0, "structure_in_HSE06": {"point_group_within_0.1_Å": "1", "in_words": "One Si lies between the sites, with 1 N at 1.69 Å, 2 O at 1.75 Å and 1 Al at 2.33 Å. One N has 1 Si at 1.69 Å and 3 Al at 1.88 to 1.96 Å, and lies on a site of O, which in the perfect crystal has 4 neighbours at a mean 1.91 Å. A site of Al, which in the perfect crystal has 6 neighbours at a mean 1.91 Å, is empty, with 2 O at 1.87 Å, 1 N at 1.87 Å and 3 O at 2.10 to 2.13 Å from its middle.", "nearest_atoms_Å": ["N -0.49 0.98 0.13", "Si 0.23 -0.47 0.61", "O -0.64 -1.90 0.12", "O 1.91 -0.60 0.13", "Al -2.17 0.88 0.95", "Al 0.26 2.08 -1.23", "Al 0.22 2.27 1.41", "O 1.02 -1.84 -2.17", "O -1.29 -0.52 -2.20", "O 1.04 0.82 -2.21", "Al 0.26 -0.53 2.94"]}, "Bader_charges_and_volumes_in_HSE06": "Si +1.76 e and 7.3 Å³; N -2.42 e and 13.8 Å³", "elastic_dipole_eV": {"HSE06": [28.1, 27.7, 5.7, -0.2, -0.4, -1.0], "DD-r²SCAN": [29.4, 29.1, 5.9, -0.3, -0.4, -1.1], "r²SCAN": [27.8, 27.4, 5.1, -0.2, -0.3, -1.0]}, "relaxation_volume_Å3": {"HSE06": 12.4, "DD-r²SCAN": 12.1, "r²SCAN": 12.3}, "relaxation_volume_with_the_Fermi_level_at_the_conduction_band_Å3": {"HSE06": -4.0, "DD-r²SCAN": -4.0, "r²SCAN": -3.6}, "slopes_of_the_formation_energy": {"meV_per_%_of_biaxial_strain": {"(0 0 1)": {"HSE06": -531, "DD-r²SCAN": -557, "r²SCAN": -528}}, "meV_per_%_of_strain_under_uniaxial_stress": {"[1 0 0]": {"HSE06": -189, "DD-r²SCAN": -199, "r²SCAN": -189}, "[0 1 0]": {"HSE06": -195, "DD-r²SCAN": -207, "r²SCAN": -195}, "[1 1 0]": {"HSE06": -174, "DD-r²SCAN": -184, "r²SCAN": -175}}}}], "levels": [{"transition": "(+1/0)", "above_the_valence_band_eV": {"HSE06": 2.25, "DD-r²SCAN": 3.42, "r²SCAN": 1.52}, "growth_of_its_distance_from_the_valence_band_meV_per_GPa": {"HSE06": -4, "DD-r²SCAN": -3, "r²SCAN": -4}, "growth_of_its_distance_from_the_conduction_band_meV_per_GPa": {"HSE06": 55, "DD-r²SCAN": 54, "r²SCAN": 53}}, {"transition": "(0/-2)", "above_the_valence_band_eV": {"HSE06": 7.32, "DD-r²SCAN": 8.68, "r²SCAN": 6.52}, "growth_of_its_distance_from_the_valence_band_meV_per_GPa": {"HSE06": 42, "DD-r²SCAN": 41, "r²SCAN": 41}, "growth_of_its_distance_from_the_conduction_band_meV_per_GPa": {"HSE06": 10, "DD-r²SCAN": 10, "r²SCAN": 9}}], "agreement_of_the_methods": "Each of the defect's volumes and slopes has 3 methods. Of the 17 that aren't close to zero, they agree on every sign, and their range is a median 6% of the largest size. They agree on the order of the charges' volumes.", "series_in_HSE06": {"hydrostatic_pressure": {"volume_change_%": [-1.5, 0.0, 1.5], "pressure_GPa": [3.99, 0.0, -3.74], "band_gap_eV": [8.369, 8.17, 7.973], "charge_+1": {"change_in_formation_energy_meV": [-8, 0, 8], "the_same_at_the_conduction_band_meV": [191, 0, -189], "mean_distance_from_N_to_its_1_nearest_Si_Å": [1.787, 1.794, 1.8], "mean_distance_from_Si_to_its_5_nearest_O_Å": [1.819, 1.826, 1.833]}, "charge_0": {"change_in_formation_energy_meV": [-23, 0, 22], "mean_distance_from_N_to_its_1_nearest_Si_Å": [1.714, 1.721, 1.727], "mean_distance_from_Si_to_its_1_nearest_N_Å": [1.714, 1.721, 1.727]}, "charge_-2": {"change_in_formation_energy_meV": [296, 0, -298], "mean_distance_from_Si_to_its_1_nearest_N_Å": [1.682, 1.688, 1.694], "mean_distance_from_N_to_its_1_nearest_Si_Å": [1.682, 1.688, 1.694]}, "(+1/0)_above_the_valence_band_eV": [2.231, 2.246, 2.26], "(0/-2)_above_the_valence_band_eV": [7.48, 7.32, 7.16]}, "biaxial_strain_on_(0 0 1)": {"strain_%": [-2.0, -1.0, 0.0, 1.0, 2.0], "stress_GPa": [-13.01, -6.29, 0.0, 5.88, 11.37], "volume_change_per_unit_strain": 1.52, "band_gap_eV": [8.594, 8.408, 8.17, 7.843, 7.519], "rise_of_the_valence_top_beyond_its_mean_slope_meV": [222, 88, 0, -2, -6], "charge_+1": {"change_in_formation_energy_meV": [40, -2, 0, 85, 164], "the_same_at_the_conduction_band_meV": [464, 236, 0, -242, -487], "mean_distance_from_N_to_its_1_nearest_Si_Å": [1.778, 1.786, 1.794, 1.802, 1.81], "mean_distance_from_Si_to_its_5_nearest_O_Å": [1.81, 1.818, 1.826, 1.833, 1.841]}, "charge_0": {"change_in_formation_energy_meV": [-39, -21, 0, 22, 46], "mean_distance_from_N_to_its_1_nearest_Si_Å": [1.704, 1.712, 1.721, 1.729, 1.737], "mean_distance_from_Si_to_its_1_nearest_N_Å": [1.704, 1.712, 1.721, 1.729, 1.737]}, "charge_-2": {"change_in_formation_energy_meV": [582, 344, 0, -526, -1057], "mean_distance_from_Si_to_its_1_nearest_N_Å": [1.672, 1.68, 1.688, 1.696, 1.705], "mean_distance_from_N_to_its_1_nearest_Si_Å": [1.672, 1.68, 1.688, 1.696, 1.705]}, "(+1/0)_above_the_valence_band_eV": [2.167, 2.227, 2.246, 2.183, 2.128], "(0/-2)_above_the_valence_band_eV": [7.631, 7.503, 7.32, 7.046, 6.769]}, "uniaxial_stress_along_[1 0 0]_unless_another_is_named": {"strain_%": [-1.0, 0.0, 1.0], "stress_GPa": [-4.3, 0.0, 4.23], "volume_change_per_unit_strain": 0.53, "band_gap_eV": [8.242, 8.17, 8.053], "rise_of_the_valence_top_beyond_its_mean_slope_meV": [40, 0, 0], "charge_+1": {"direction": ["[0 1 0]", null, "[1 1 0]"], "change_in_formation_energy_meV": [-6, 0, 14], "the_same_at_the_conduction_band_meV": [66, 0, -103], "mean_distance_from_N_to_its_1_nearest_Si_Å": [1.792, 1.794, 1.794], "mean_distance_from_Si_to_its_5_nearest_O_Å": [1.822, 1.826, 1.829]}, "charge_0": {"direction": ["[1 1 0]", null, "[0 1 0]"], "change_in_formation_energy_meV": [-20, 0, -2], "mean_distance_from_N_to_its_1_nearest_Si_Å": [1.72, 1.721, 1.723], "mean_distance_from_Si_to_its_1_nearest_N_Å": [1.72, 1.721, 1.723]}, "charge_-2": {"direction": ["[1 1 0]", null, "[0 1 0]"], "change_in_formation_energy_meV": [88, 0, -194], "mean_distance_from_Si_to_its_1_nearest_N_Å": [1.687, 1.688, 1.696], "mean_distance_from_N_to_its_1_nearest_Si_Å": [1.687, 1.688, 1.696]}, "(+1/0)_above_the_valence_band_eV": [2.231, 2.246, 2.23], "(0/-2)_above_the_valence_band_eV": [7.375, 7.32, 7.224]}}, "run_times": ["HSE06 relaxation and search for lower states of the perfect supercell, in the DFT code (190 atoms): 35 s on one H200.", "HSE06 relaxation and search for lower states, in the DFT code, 3 runs (190 atoms): 26 to 29 s each on one H100.", "HSE06 relaxations and searches for lower states under strain of the perfect supercell, in the DFT code (190 atoms): 43 s on one H100.", "HSE06 relaxations and searches for lower states under strain of the perfect supercell, in the DFT code, 3 runs (190 atoms): 38 to 74 s each on one H200.", "HSE06 relaxations and searches for lower states under strain, in the DFT code, 3 runs (190 atoms): 155 to 225 s each on one H100.", "DD-r²SCAN relaxation and search for lower states of the perfect supercell, in the DFT code (190 atoms): 36 s on one H200.", "DD-r²SCAN relaxation and search for lower states, in the DFT code, 3 runs (190 atoms): 34 to 41 s each on one H100.", "r²SCAN relaxation and search for lower states of the perfect supercell, in the DFT code (190 atoms): 118 s on 8 vCPUs (AMD EPYC).", "r²SCAN relaxation and search for lower states, in the DFT code, 3 runs (190 atoms): 126 to 258 s each on 8 vCPUs (AMD EPYC 9755)."]}